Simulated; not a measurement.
{"material": "Pmmn TaNi₃(010) on P2₁/c As₂Se₃(010)", "family": "metals on semiconductors and insulators", "design": {"substrate": "As2Se3", "film": "TaNi3", "fit": 1}, "method": "One abrupt interface between two stoichiometric slabs in vacuum, at 0 K, with the film strained to the substrate. Indices are on the axes of each space group's standard setting. Each crystal was relaxed beforehand in r²SCAN+rVV10 in VASP. The learned potential PET-MAD ranked its faces and endings, and with D3 chose the arrangement, and but for magnetic metals and some other magnets set the film's thinning and inner displacements and each slab's far face, which DFT holds as they are. r²SCAN+rVV10 in our DFT code (PAW, 480 eV, dipole correction) relaxed up to 6 Å on each side of the interface, and the same atoms of each slab alone, for up to three pairs of endings. The values are those of the pair with the highest work of separation less the cost of its two cuts, which is the potential's less what the bare slabs gain in DFT. Band edges are those of the unstrained bulk crystals in HSE06, plus any spin–orbit shift from r²SCAN in VASP, lined up by the atoms' potentials in each slab's middle, and followed to the interface along any field there.", "check_against_measurements": {"summary": "The barriers were compared with published measurements on 249 pairs, whatever face was measured and with a pair's two barriers related by its measured gap, and were 0.45 eV off for electrons and 0.53 for holes (root mean square), with the largest misses on wide gaps. Their differences between two substrates under one metal beat predicting none, though for electrons only narrowly without the gaps of over 5 eV, but those between two metals on one substrate didn't: they were 0.44 eV off against 0.38, though 70% of those measured at 0.2 eV or more had the right sign. The works were compared with those of 62 pairs, mostly from liquid drops on ceramics or glass and then raised by 28% (the median by which the solid metals' calculated surface energies exceed their liquids' measured surface tensions), and were 0.76 J/m² too high on average, most of all on nitrides, SiC and diamond, and their differences were worse than predicting none (1.04 against 0.54 J/m²). The dipole is unchecked. Where two metals' barriers were calculated to differ by 0.65 eV or more, the measured difference was typically a third of that, so a ranking of metals is the calculation's, and may not hold in real contacts. The 25 electron barriers that were calculated at 0.6 eV or less, with 1.5 eV or more for holes, were 0.5 eV too low on average. About a fifth of the library was added after this comparison: most of its magnets, ordered alloys and semimetals, every crystal of over 24 atoms, and those with Pr, Nd or a noble gas. Eleven electron barriers with those metals, seven of them Cr's, were then 0.77 eV off, or 0.43 without Cr on BN, which was 2.2 eV too low. Three more were stopped unfinished.", "properties": {"electron barrier": {"bar": "missed, with an error in a change of substrate of 0.63 eV, against a bar of 0.40 and 1.31 for predicting no change", "least_change_taken_as_resolved": "0.65 eV"}, "hole barrier": {"bar": "missed, with an error in a change of substrate of 0.80 eV, against a bar of 0.40 and 1.71 for predicting no change", "least_change_taken_as_resolved": "0.8 eV"}}, "failed": {"a barrier's change between two metals on one substrate": "an error of 0.44 eV, against a bar of 0.40 and 0.38 for predicting no change", "work of separation": "an error in a change of 1.04 J/m², against a bar of 0.45 and 0.54 for predicting no change"}}, "known_limit": "Against measurements of liquid metals on crystals with a gap, this method's works of separation did worse than predicting no change. They are those of ideal, clean faces, and can be many times the measured ones, above all on diamond, SiC and nitrides.", "warnings": ["Nothing tests how far the two crystals would react in time, or whether this interface could be grown. Other faces, endings or oxygen contents can give very different values."], "caution": "Some of these results are doubtful; see the notes after them.", "substrate": {"formula": "As2Se3", "space_group": "P2_1/c", "lattice_lengths_A": [4.306, 9.982, 12.828], "face": "(010)", "cells_in_the_ending": 1, "outer_planes_before_relaxing": "Se₂, As₂Se at 1.0 Å, As₂Se at 2.2 Å, Se₂ at 3.0 Å", "on_the_relaxed_bare_face": "each element's outermost atom lies at a depth of 0.0 Å for Se and 0.8 Å for As", "hse06_gap_eV": 1.96, "r2scan_rvv10_gap_without_spin_orbit_coupling_eV": 1.47, "spin_orbit_coupling_included": true, "bare_ionisation_energy_eV": 5.66, "bare_electron_affinity_eV": 3.69}, "film": {"formula": "TaNi3", "space_group": "Pmmn", "lattice_lengths_A": [4.198, 5.043, 4.493], "face": "(010)", "cells_in_the_ending": 1, "outer_planes_before_relaxing": "Ni₂, TaNi at 1.3 Å, Ni₂ at 2.5 Å", "on_the_relaxed_bare_face": "each element's outermost atom lies at a depth of 0.0 Å for Ni and 1.3 Å for Ta", "note": "The lattice lengths are the unstrained crystal's, and the bare levels the strained film's.", "bare_work_function_eV": 4.89}, "fit": "3 cells of TaNi₃(010) on 1 of As₂Se₃(010), with [001] along [100], in 52.2 Å² and 110 atoms; the film is strained by −3.5% and −4.4% in the plane and +4.0% along its normal", "values": {"electron_barrier_eV": 1.03, "hole_barrier_eV": 0.93, "work_of_separation_J_per_m2": 2.51, "shortest_distance_across_A": 2.22, "interface_dipole_eV": 0.16}, "standard_errors": {"work_of_separation_J_per_m2": 0.08, "electron_barrier_eV": 0.19, "hole_barrier_eV": 0.19, "interface_dipole_eV": 0.35, "shortest_distance_across_A": 0.04}, "definitions": {"electron_barrier_eV": "The substrate's conduction edge less the Fermi level.", "hole_barrier_eV": "The Fermi level less the substrate's valence edge.", "work_of_separation_J_per_m2": "The energy to part the interface into two relaxed slabs, with the film still strained.", "shortest_distance_across_A": "The shortest distance between an atom of the substrate and one of the film.", "interface_dipole_eV": "How far joining raises the film's levels against the substrate's, from where a common vacuum level puts them.", "standard_errors": "Rough allowances for tied endings, a field in a slab, charge in r²SCAN's bands or a semimetal's gap on the k-mesh. They aren't statistical, and leave out the method's own error."}, "search": ["the learned potential PET-MAD, with D3's dispersion, relaxed 48 placings of 3 pairs of endings, and has a work of separation of 2.51 J/m² for this one", "As₂Se₃ ends, before relaxing and in one cell of its face, in Se₂, As₂Se at 1.0 Å, As₂Se at 2.2 Å, Se₂ at 3.0 Å", "TaNi₃ ends, before relaxing and in one cell of its face, in Ni₂, TaNi at 1.3 Å, Ni₂ at 2.5 Å"], "other_endings": ["in the same DFT with TaNi₃ ending in Ni, TaNi at 1.3 Å, Ni₂ at 2.5 Å (the cut goes through a plane of Ni₂, and leaves it partly filled, with Ni), which ranks 0.12 J/m² behind: electron barrier 1.42 eV, hole barrier 0.54 eV, dipole −0.53 eV and work of separation 2.67 J/m², with a bare work function of 4.58 eV for TaNi₃ and Ni–Se nearest across (its joined cell's furthest atom, of As, moved 3.32 Å; less sure, for a rearranged joined cell)", "in the same DFT with TaNi₃ ending in TaNi, Ni₂ at 1.3 Å, TaNi at 2.5 Å, which ranks 0.46 J/m² behind: electron barrier 1.53 eV, hole barrier 0.44 eV, dipole −1.33 eV and work of separation 2.05 J/m², with a bare work function of 3.89 eV for TaNi₃ and Ni–Se nearest across (its joined cell's furthest atom, of Se, moved 1.50 Å; less sure, for a rearranged joined cell and the start of a reaction or of mixing)", "another pair of endings ties with the first, in this ranking or in the potential's alone, so its values could have come first"], "bonding": "shortest distance across 2.22 Å (Ni–Se, the film's atom first); contacts within 1.17 times their covalent radii and 0.7 Å of both atoms' shortest: Ni–Se 17.2 per nm² at 2.22–2.73 Å, Ni–As 13.4 per nm² at 2.27–2.67 Å, Ta–Se 3.8 per nm² at 2.66–2.90 Å", "structure": {"cell_A": [[4.306, 0.0, 0.0], [-0.109, 12.122, 0.0], [0.0, 0.0, 50.4]], "symbols": "Se Se As As Se Se As As Se Se Se Se As As Se Se As As Se Se Se Se As As Se Se As As Se Se Se Se As As Se Se As As Se Se Se Se As As Se Se As As Se Se Ta Ni Ni Ni Ta Ni Ni Ni Ta Ni Ni Ni Ta Ni Ni Ni Ta Ni Ni Ni Ta Ni Ni Ni Ta Ni Ni Ni Ta Ni Ni Ni Ta Ni Ni Ni Ta Ni Ni Ni Ta Ni Ni Ni Ta Ni Ni Ni Ta Ni Ni Ni Ta Ni Ni Ni Ta Ni Ni Ni", "substrate_atoms": 50, "positions_from_the_learned_potential_A": [[2.31, 10.37, 7.22], [2.38, 4.96, 7.37], [3.85, 12.05, 8.07], [3.94, 3.3, 8.21], [0.33, 7.64, 8.27], [2.53, 1.57, 9.2], [1.75, 9.35, 9.3], [1.75, 6.02, 9.42], [0.17, 11.0, 10.12], [0.22, 4.33, 10.3], [4.12, 7.92, 12.2], [4.18, 1.18, 12.49], [2.62, 6.2, 13.05], [2.61, 2.86, 13.27], [1.81, 10.65, 13.31], [4.01, 4.59, 14.27], [0.4, 8.92, 14.32], [0.52, 0.13, 14.54], [1.97, 7.25, 15.1], [2.02, 1.86, 15.39], [2.17, 10.26, 17.19], [2.23, 4.88, 17.48], [3.68, 11.99, 18.04], [3.8, 3.2, 18.26], [0.18, 7.53, 18.3], [2.39, 1.47, 19.26], [1.59, 9.26, 19.31], [1.58, 5.93, 19.53], [0.02, 10.94, 20.09], [0.07, 4.2, 20.38], [4.12, 7.92, 22.18], [4.18, 1.18, 22.47], [2.62, 6.2, 23.03], [2.61, 2.86, 23.25], [1.81, 10.65, 23.29], [4.01, 4.59, 24.26], [0.4, 8.92, 24.3], [0.52, 0.13, 24.52], [1.97, 7.25, 25.08], [2.02, 1.86, 25.37], [1.86, 10.45, 27.23], [2.64, 4.86, 27.45], [3.58, 11.85, 27.62], [4.02, 3.12, 28.2], [0.16, 7.66, 28.28], [2.41, 1.76, 29.46], [1.2, 8.96, 30.31], [2.77, 6.46, 29.41], [4.03, 11.37, 30.24], [0.64, 4.37, 30.2], [4.13, 3.13, 43.11], [1.28, 1.11, 43.18], [1.94, 3.13, 41.94], [3.35, 1.11, 41.92], [1.19, 1.11, 40.62], [4.0, 3.13, 40.62], [3.37, 1.11, 39.31], [1.94, 3.13, 39.28], [4.11, 3.13, 37.99], [1.32, 1.11, 37.99], [1.93, 3.13, 36.69], [3.37, 1.12, 36.66], [1.2, 1.13, 35.36], [3.97, 3.13, 35.35], [3.37, 1.13, 34.07], [1.92, 3.14, 34.0], [4.08, 3.15, 32.72], [1.31, 1.08, 32.76], [1.93, 2.99, 31.41], [3.41, 1.1, 31.45], [4.1, 7.17, 43.11], [1.24, 5.15, 43.18], [1.91, 7.17, 41.94], [3.31, 5.15, 41.92], [1.16, 5.15, 40.62], [3.96, 7.17, 40.62], [3.34, 5.15, 39.31], [1.9, 7.17, 39.28], [4.07, 7.17, 37.99], [1.28, 5.15, 37.99], [1.9, 7.16, 36.7], [3.34, 5.14, 36.66], [1.17, 5.14, 35.34], [3.96, 7.15, 35.38], [3.34, 5.15, 34.04], [1.91, 7.17, 34.07], [4.09, 7.21, 32.8], [1.28, 5.17, 32.71], [1.98, 7.19, 31.52], [3.3, 5.24, 31.41], [4.06, 11.21, 43.11], [1.2, 9.19, 43.18], [1.87, 11.21, 41.94], [3.27, 9.19, 41.92], [1.12, 9.19, 40.62], [3.92, 11.21, 40.62], [3.3, 9.19, 39.31], [1.87, 11.21, 39.28], [4.03, 11.21, 37.99], [1.24, 9.19, 37.99], [1.86, 11.22, 36.7], [3.3, 9.18, 36.69], [1.12, 9.18, 35.4], [3.92, 11.22, 35.41], [3.3, 9.18, 34.14], [1.85, 11.2, 34.09], [4.01, 11.2, 32.88], [1.28, 9.2, 32.77], [1.83, 11.18, 31.45], [3.42, 9.25, 31.38]], "relaxed_positions_A": [[2.31, 10.37, 7.22], [2.38, 4.96, 7.37], [3.85, 12.05, 8.07], [3.94, 3.3, 8.21], [0.33, 7.64, 8.27], [2.53, 1.57, 9.2], [1.75, 9.35, 9.3], [1.75, 6.02, 9.42], [0.17, 11.0, 10.12], [0.22, 4.33, 10.3], [4.12, 7.92, 12.2], [4.18, 1.18, 12.49], [2.62, 6.2, 13.05], [2.61, 2.86, 13.27], [1.81, 10.65, 13.31], [4.01, 4.59, 14.27], [0.4, 8.92, 14.32], [0.52, 0.13, 14.54], [1.97, 7.25, 15.1], [2.02, 1.86, 15.39], [2.17, 10.26, 17.19], [2.23, 4.88, 17.48], [3.68, 11.99, 18.04], [3.8, 3.2, 18.26], [0.18, 7.53, 18.3], [2.39, 1.47, 19.26], [1.59, 9.26, 19.31], [1.58, 5.93, 19.53], [0.02, 10.94, 20.09], [0.07, 4.2, 20.38], [4.12, 7.92, 22.18], [4.18, 1.18, 22.47], [2.62, 6.2, 23.03], [2.61, 2.86, 23.25], [1.81, 10.65, 23.29], [4.01, 4.59, 24.26], [0.4, 8.92, 24.3], [0.52, 0.13, 24.52], [1.97, 7.25, 25.08], [2.02, 1.86, 25.37], [1.8, 10.46, 27.2], [2.61, 4.82, 27.48], [3.55, 11.83, 27.56], [4.02, 3.08, 28.15], [0.18, 7.57, 28.31], [2.41, 1.74, 29.46], [1.16, 8.9, 30.31], [2.73, 6.44, 29.42], [4.0, 11.35, 30.23], [0.63, 4.32, 30.23], [4.13, 3.13, 43.16], [1.27, 1.11, 43.23], [1.94, 3.13, 41.99], [3.34, 1.1, 41.97], [1.19, 1.11, 40.67], [3.99, 3.12, 40.67], [3.37, 1.1, 39.36], [1.93, 3.13, 39.33], [4.1, 3.12, 38.04], [1.31, 1.11, 38.04], [1.92, 3.13, 36.73], [3.37, 1.11, 36.71], [1.19, 1.12, 35.38], [3.97, 3.12, 35.38], [3.37, 1.12, 34.09], [1.93, 3.12, 34.04], [4.11, 3.14, 32.74], [1.31, 1.09, 32.77], [1.98, 2.98, 31.42], [3.42, 1.09, 31.44], [4.09, 7.17, 43.16], [1.23, 5.15, 43.23], [1.9, 7.17, 41.99], [3.3, 5.14, 41.97], [1.15, 5.15, 40.67], [3.95, 7.16, 40.67], [3.33, 5.14, 39.36], [1.9, 7.17, 39.33], [4.06, 7.17, 38.04], [1.27, 5.15, 38.04], [1.89, 7.15, 36.74], [3.33, 5.14, 36.7], [1.16, 5.13, 35.37], [3.96, 7.15, 35.42], [3.33, 5.14, 34.07], [1.9, 7.17, 34.12], [4.08, 7.2, 32.84], [1.27, 5.17, 32.73], [1.97, 7.18, 31.55], [3.3, 5.24, 31.41], [4.05, 11.21, 43.16], [1.2, 9.19, 43.23], [1.86, 11.21, 41.99], [3.27, 9.19, 41.97], [1.12, 9.19, 40.67], [3.92, 11.2, 40.67], [3.29, 9.19, 39.36], [1.86, 11.21, 39.33], [4.03, 11.21, 38.04], [1.24, 9.19, 38.04], [1.85, 11.22, 36.74], [3.29, 9.18, 36.73], [1.12, 9.18, 35.42], [3.9, 11.21, 35.44], [3.29, 9.18, 34.15], [1.85, 11.2, 34.12], [4.01, 11.2, 32.89], [1.28, 9.19, 32.79], [1.81, 11.2, 31.49], [3.38, 9.25, 31.35]], "largest_force_eV_per_A": 0.019}, "notes_on_the_results": {"warnings": ["The joined cell has rearranged, moving an atom of As in As₂Se₃ by 1.3 Å, and another search could end elsewhere."]}, "run_times": ["structure search with the learned potential PET-MAD and D3 (110 atoms): 307 s on 16 vCPUs (AMD EPYC).", "r²SCAN+rVV10 potentials and edges of a bulk crystal in our DFT code (20 atoms): 7 s on 16 vCPUs (AMD EPYC).", "HSE06 band edges of a bulk crystal in our DFT code (20 atoms): 35 s on 16 vCPUs (AMD EPYC).", "r²SCAN+rVV10 relaxation of a slab in our DFT code, 7 runs (50 to 110 atoms): 100 to 834 s each on 16 vCPUs (Intel Xeon).", "r²SCAN+rVV10 single point of a slab in our DFT code, 7 runs (50 to 110 atoms): 111 to 858 s each on 16 vCPUs (Intel Xeon)."]}